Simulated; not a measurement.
{"material": "R-3m GeSb₂Te₄(0001) on Fm-3m CaF₂(111)", "family": "junctions of semiconductors and insulators", "design": {"substrate": "CaF2", "film": "GeSb2Te4", "fit": 1}, "method": "One abrupt interface between two stoichiometric slabs in vacuum, at 0 K, with the film strained to the substrate. Indices are on the axes of each space group's standard setting. Each crystal was relaxed beforehand in r²SCAN+rVV10 in VASP. The learned potential PET-MAD ranked its faces and endings, and with D3 chose the arrangement, and but for magnetic metals and some other magnets set the film's thinning and inner displacements and each slab's far face, which DFT holds as they are. r²SCAN+rVV10 in our DFT code (PAW, 480 eV, dipole correction) relaxed up to 6 Å on each side of the interface, and the same atoms of each slab alone, for up to three pairs of endings. The values are those of the pair with the highest work of separation less the cost of its two cuts, which is the potential's less what the bare slabs gain in DFT. Band edges are those of the unstrained bulk crystals in HSE06, plus any spin–orbit shift, lined up by the atoms' potentials in each slab's middle, and followed to the interface along any field there. The spin–orbit shifts of GeSb₂Te₄ are HSE06's own, on that build. They're how far the whole zone's edges move, against the mean potential, when the coupling is turned on.", "check_against_measurements": {"summary": "The valence offsets were compared with published measurements on 103 pairs, whatever face was measured, and the conduction offsets on 40, many of them derived from measured gaps. They were 0.91 and 0.93 eV off (root mean square). Half of the valence offsets were within 0.38 eV, but 19 missed by over 1 eV, and the worst by 3.9 eV. Sorted afterwards, those with a face that is said to be made neutral by a partly filled plane, or with a warning of a field, did no better than predicting no change, and those with a gap of over 6 eV were about 1.2 eV off. The work and the dipole are unchecked. About a fifth of the library was added after this comparison: most of its magnets, ordered alloys and semimetals, every crystal of over 24 atoms, and those with Pr, Nd or a noble gas.", "properties": {"valence offset": {"bar": "missed, with a mean error in a change of 0.92 eV, against a bar of 0.35 and 1.76 for predicting no change", "least_change_taken_as_resolved": "0.95 eV"}, "conduction offset": {"bar": "missed, with a mean error in a change of 0.70 eV, against a bar of 0.35 and 1.42 for predicting no change", "least_change_taken_as_resolved": "0.95 eV"}}}, "known_limit": "Our DFT code often warns that a k-mesh, which is shifted off Γ, lacks the crystal's symmetry. For 107 bulk crystals with that warning, the HSE06 gaps were within 0.1 eV of VASP's. Its effect on the slabs is untested.", "warnings": ["GeSb₂Te₄ is a small ordered cell, which stands for a crystal whose mixed atoms are usually disordered. Its gap and band edges may differ from a random one's by a few tenths of an eV.", "Nothing tests how far the two crystals would react in time, or whether this interface could be grown. Other faces, endings or oxygen contents can give very different values."], "caution": "Some of these results are doubtful; see the notes after them.", "substrate": {"formula": "CaF2", "space_group": "Fm-3m", "lattice_lengths_A": [5.427, 5.427, 5.427], "face": "(111)", "cells_in_the_ending": 1, "outer_planes_before_relaxing": "F, Ca at 0.8 Å, F at 1.6 Å", "on_the_relaxed_bare_face": "each element's outermost atom lies at a depth of 0.0 Å for F and 0.8 Å for Ca", "hse06_gap_eV": 9.49, "r2scan_rvv10_gap_without_spin_orbit_coupling_eV": 7.94, "spin_orbit_coupling_included": false, "bare_ionisation_energy_eV": 9.66, "bare_electron_affinity_eV": 0.16}, "film": {"formula": "GeSb2Te4", "space_group": "R-3m", "lattice_lengths_A": [4.26, 4.26, 41.25], "face": "(0001)", "cells_in_the_ending": 1, "outer_planes_before_relaxing": "Te, Sb at 1.7 Å", "on_the_relaxed_bare_face": "each element's outermost atom lies at a depth of 0.0 Å for Te, 1.6 Å for Sb and 5.2 Å for Ge", "note": "The lattice lengths are the unstrained crystal's, and the bare levels the strained film's.", "hse06_gap_eV": 0.12, "r2scan_rvv10_gap_without_spin_orbit_coupling_eV": 0.31, "spin_orbit_coupling_included": true, "bare_ionisation_energy_eV": 4.74, "bare_electron_affinity_eV": 4.61}, "fit": "3 cells of GeSb₂Te₄(0001) on 4 of CaF₂(111), with [1-100] along [10-1], in 51.0 Å² and 114 atoms; the film is strained by +4.0% and +4.0% in the plane and −5.0% along its normal", "values": {"valence_offset_eV": 5.1, "conduction_offset_eV": -4.27, "work_of_separation_J_per_m2": 0.21, "shortest_distance_across_A": 3.22, "interface_dipole_eV": 0.17, "alignment": "straddling (type I), with the lower conduction edge in GeSb₂Te₄ and the higher valence edge in GeSb₂Te₄"}, "standard_errors": {}, "definitions": {"valence_offset_eV": "The film's valence edge less the substrate's.", "conduction_offset_eV": "The film's conduction edge less the substrate's.", "work_of_separation_J_per_m2": "The energy to part the interface into two relaxed slabs, with the film still strained.", "shortest_distance_across_A": "The shortest distance between an atom of the substrate and one of the film.", "interface_dipole_eV": "How far joining raises the film's levels against the substrate's, from where a common vacuum level puts them."}, "search": ["the learned potential PET-MAD, with D3's dispersion, relaxed 32 placings, and has a work of separation of 0.25 J/m² for this one", "CaF₂ ends, before relaxing and in one cell of its face, in F, Ca at 0.8 Å, F at 1.6 Å", "GeSb₂Te₄ ends, before relaxing and in one cell of its face, in Te, Sb at 1.7 Å"], "other_endings": [], "bonding": "shortest distance across 3.22 Å (Te–F, the film's atom first); contacts within 1.17 times their covalent radii and 0.7 Å of both atoms' shortest: none", "structure": {"cell_A": [[7.675, 0.0, 0.0], [-3.837, 6.647, 0.0], [0.0, 0.0, 57.6]], "symbols": "F Ca F F Ca F F Ca F F Ca F F Ca F F Ca F F Ca F F Ca F F Ca F F Ca F F Ca F F Ca F F Ca F F Ca F F Ca F F Ca F F Ca F F Ca F F Ca F F Ca F F Ca F F Ca F F Ca F F Ca F Te Sb Te Ge Te Sb Te Te Sb Te Ge Te Sb Te Te Sb Te Ge Te Sb Te Te Sb Te Ge Te Sb Te Te Sb Te Ge Te Sb Te Te Sb Te Ge Te Sb Te", "substrate_atoms": 72, "positions_from_the_learned_potential_A": [[0.0, 0.0, 6.98], [1.92, 1.11, 7.79], [0.0, 2.22, 8.58], [1.92, 1.11, 10.12], [-0.0, 2.21, 10.9], [3.84, 6.64, 11.69], [0.0, 2.22, 13.26], [0.0, 0.0, 14.05], [1.92, 1.11, 14.83], [0.0, 0.0, 16.4], [1.92, 1.11, 17.18], [0.0, 2.22, 17.96], [1.92, 1.11, 19.55], [-0.0, 2.22, 20.31], [0.01, 0.0, 21.12], [0.01, 2.22, 22.68], [-0.0, 0.0, 23.44], [1.91, 1.08, 24.28], [-1.91, 3.33, 6.98], [0.0, 4.43, 7.79], [-1.91, 5.54, 8.58], [0.0, 4.43, 10.12], [-1.92, 5.54, 10.9], [5.76, 3.32, 11.69], [-1.92, 5.54, 13.26], [-1.92, 3.32, 14.05], [0.0, 4.43, 14.83], [-1.92, 3.32, 16.4], [-0.0, 4.43, 17.18], [-1.92, 5.54, 17.96], [0.0, 4.43, 19.55], [-1.92, 5.54, 20.31], [5.75, 3.33, 21.12], [-1.91, 5.54, 22.66], [-1.92, 3.34, 23.43], [0.03, 4.44, 24.26], [3.84, 0.0, 6.98], [5.76, 1.11, 7.79], [3.84, 2.22, 8.58], [5.76, 1.11, 10.12], [3.83, 2.21, 10.9], [0.0, 6.64, 11.69], [3.84, 2.22, 13.26], [3.84, -0.0, 14.05], [5.76, 1.11, 14.83], [3.84, -0.0, 16.4], [5.76, 1.11, 17.18], [3.84, 2.22, 17.96], [5.76, 1.11, 19.55], [3.84, 2.22, 20.31], [3.84, 0.01, 21.11], [3.83, 2.23, 22.67], [3.84, 0.01, 23.41], [5.73, 1.14, 24.26], [1.92, 3.33, 6.98], [3.84, 4.43, 7.79], [1.92, 5.54, 8.58], [3.84, 4.43, 10.12], [1.92, 5.54, 10.9], [1.92, 3.32, 11.69], [1.92, 5.54, 13.26], [1.92, 3.32, 14.05], [3.84, 4.43, 14.83], [1.92, 3.32, 16.4], [3.84, 4.43, 17.18], [1.92, 5.54, 17.96], [3.84, 4.44, 19.55], [1.92, 5.54, 20.31], [1.92, 3.33, 21.12], [1.93, 5.55, 22.67], [1.93, 3.33, 23.44], [3.84, 4.44, 24.29], [3.89, 0.15, 50.62], [2.61, 2.37, 49.01], [5.18, 2.37, 47.06], [3.89, 0.15, 45.42], [2.61, 2.36, 43.77], [1.33, 0.15, 41.85], [3.9, 0.15, 40.24], [2.61, 2.36, 37.54], [5.17, 2.37, 35.93], [3.89, 0.15, 34.01], [2.61, 2.37, 32.36], [1.39, 0.18, 30.76], [3.89, 0.15, 28.81], [2.62, 2.45, 27.19], [0.06, 2.36, 50.62], [-1.23, 4.59, 49.01], [1.34, 4.58, 47.06], [0.05, 2.37, 45.42], [-1.22, 4.58, 43.77], [5.17, 2.37, 41.85], [0.06, 2.36, 40.24], [-1.22, 4.58, 37.54], [1.33, 4.58, 35.93], [0.06, 2.36, 34.01], [-1.23, 4.58, 32.36], [5.17, 2.3, 30.76], [0.06, 2.36, 28.79], [-1.3, 4.54, 27.2], [3.89, 4.58, 50.62], [6.45, 0.15, 49.01], [1.34, 0.15, 47.06], [3.89, 4.58, 45.42], [6.45, 0.15, 43.77], [1.33, 4.58, 41.85], [3.9, 4.58, 40.24], [6.45, 0.15, 37.54], [1.33, 0.15, 35.93], [3.89, 4.58, 34.01], [6.45, 0.15, 32.36], [1.28, 4.61, 30.75], [3.9, 4.59, 28.79], [6.53, 0.1, 27.19]], "relaxed_positions_A": [[0.0, 0.0, 6.98], [1.92, 1.11, 7.79], [0.0, 2.22, 8.58], [1.92, 1.11, 10.12], [-0.0, 2.21, 10.9], [3.84, 6.64, 11.69], [0.0, 2.22, 13.26], [0.0, 0.0, 14.05], [1.92, 1.11, 14.83], [0.0, 0.0, 16.4], [1.92, 1.11, 17.18], [0.0, 2.22, 17.96], [1.92, 1.11, 19.53], [0.0, 2.22, 20.31], [0.0, 0.0, 21.1], [0.0, 2.22, 22.65], [-0.0, 0.0, 23.43], [1.91, 1.08, 24.22], [-1.91, 3.33, 6.98], [0.0, 4.43, 7.79], [-1.91, 5.54, 8.58], [0.0, 4.43, 10.12], [-1.92, 5.54, 10.9], [5.76, 3.32, 11.69], [-1.92, 5.54, 13.26], [-1.92, 3.32, 14.05], [0.0, 4.43, 14.83], [-1.92, 3.32, 16.4], [0.0, 4.43, 17.18], [-1.92, 5.54, 17.96], [0.0, 4.43, 19.53], [-1.92, 5.54, 20.3], [5.76, 3.32, 21.1], [-1.92, 5.54, 22.64], [-1.92, 3.34, 23.42], [0.03, 4.44, 24.2], [3.84, 0.0, 6.98], [5.76, 1.11, 7.79], [3.84, 2.22, 8.58], [5.76, 1.11, 10.12], [3.83, 2.21, 10.9], [0.0, 6.64, 11.69], [3.84, 2.22, 13.26], [3.84, 0.0, 14.05], [5.76, 1.11, 14.83], [3.84, 0.0, 16.4], [5.76, 1.11, 17.18], [3.84, 2.22, 17.96], [5.76, 1.11, 19.53], [3.84, 2.22, 20.3], [3.84, 0.0, 21.09], [3.83, 2.22, 22.63], [3.84, 0.0, 23.41], [5.73, 1.14, 24.2], [1.92, 3.33, 6.98], [3.84, 4.43, 7.79], [1.92, 5.54, 8.58], [3.84, 4.43, 10.12], [1.92, 5.54, 10.9], [1.92, 3.32, 11.69], [1.92, 5.54, 13.26], [1.92, 3.32, 14.05], [3.84, 4.43, 14.83], [1.92, 3.32, 16.4], [3.84, 4.43, 17.18], [1.92, 5.54, 17.96], [3.84, 4.43, 19.53], [1.92, 5.54, 20.31], [1.92, 3.33, 21.1], [1.93, 5.55, 22.64], [1.93, 3.32, 23.43], [3.84, 4.44, 24.24], [3.89, 0.13, 50.58], [2.6, 2.35, 48.97], [5.17, 2.35, 47.02], [3.88, 0.13, 45.38], [2.61, 2.34, 43.73], [1.33, 0.13, 41.81], [3.89, 0.13, 40.2], [2.61, 2.34, 37.5], [5.16, 2.35, 35.89], [3.89, 0.13, 33.97], [2.6, 2.35, 32.32], [1.39, 0.17, 30.71], [3.88, 0.13, 28.83], [2.61, 2.43, 27.14], [0.05, 2.34, 50.58], [-1.24, 4.57, 48.97], [1.33, 4.56, 47.02], [0.04, 2.35, 45.38], [-1.23, 4.56, 43.73], [5.16, 2.35, 41.81], [0.05, 2.34, 40.2], [-1.23, 4.56, 37.5], [1.32, 4.56, 35.89], [0.05, 2.35, 33.97], [-1.24, 4.57, 32.32], [5.17, 2.27, 30.71], [0.05, 2.35, 28.74], [-1.31, 4.52, 27.14], [3.89, 4.56, 50.58], [6.44, 0.14, 48.97], [1.33, 0.13, 47.02], [3.88, 4.57, 45.38], [6.45, 0.13, 43.73], [1.33, 4.56, 41.81], [3.89, 4.56, 40.2], [6.44, 0.13, 37.5], [1.32, 0.13, 35.89], [3.89, 4.56, 33.97], [6.44, 0.13, 32.32], [1.27, 4.59, 30.72], [3.88, 4.57, 28.72], [6.52, 0.08, 27.14]], "largest_force_eV_per_A": 0.068}, "notes_on_the_results": {"warnings": ["Spin–orbit coupling may close or invert GeSb₂Te₄'s gap, so its edges may be out by a few tenths of an eV.", "The comparison with measurements had no search of the whole zone, and took every spin–orbit shift from r²SCAN, so it doesn't test how the edges of GeSb₂Te₄ are found here."]}, "run_times": ["structure search with the learned potential PET-MAD and D3 (114 atoms): 267 s on 16 vCPUs (AMD EPYC).", "r²SCAN+rVV10 potentials and edges of a bulk crystal in our DFT code, 2 runs (3 to 7 atoms): 9 to 18 s each on 16 vCPUs (Intel Xeon).", "HSE06 band edges of a bulk crystal in our DFT code, 2 runs (3 to 7 atoms): 5 to 31 s each on 16 vCPUs (AMD EPYC, Intel Xeon).", "r²SCAN+rVV10 relaxation of a slab in our DFT code, 3 runs (42 to 114 atoms): 48 to 1,019 s each on 16 vCPUs (AMD EPYC).", "r²SCAN+rVV10 single point of a slab in our DFT code, 3 runs (42 to 114 atoms): 32 to 245 s each on 16 vCPUs (AMD EPYC).", "HSE06 band edges of CaF₂, at listed points and over the zone, in our DFT code (3 atoms): 7 s on 16 vCPUs (AMD EPYC).", "HSE06 band edges of GeSb₂Te₄, at listed points and over the zone, in our DFT code (7 atoms): 35 s on 16 vCPUs (Intel Xeon).", "HSE06 band edges of GeSb₂Te₄ over the zone, without and with spin–orbit coupling, each started from r²SCAN, in our DFT code (7 atoms): 131 s on 16 vCPUs (Intel Xeon)."]}